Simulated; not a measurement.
{"formula": "KS2AtO8", "space_group": "C2/m", "property": "orbital make-up of the electronic states", "method": {"name": "r²SCAN, with Löwdin's projections of the states", "program": "our DFT code", "known_error": "In our tests on 61 crystals, our DFT code and VASP agreed within 0.05 eV on a centre and 1 point on a share nine times in ten, but another choice of orbitals often changes a share by 10 to 60% of itself, and typically moves a centre by 0.1 eV, or by 0.3 for an early metal's d and 0.7 for a metal's p."}, "notes": ["Our DFT code projects the states on free atoms' orbitals, made orthogonal by Löwdin's method, and our own script averages over energy, so counts and shares are approximate.", "A shell's centre is the mean energy of the middle 80% of its filled states, over all its element's atoms, and its marks are the means around their 10% and 90% points. Its count includes its share of the bonds, so a formally empty shell has one too.", "What a shell has below the lowest energy that is counted, as in the 2s bands of N, O and F, is left out, so its count can be short.", "Energies are from the valence-band top, and states are counted down to −12 eV, or −17 for K 3p. A shell may have gaps between its marks, so its centre is a mean and needn't be a level. Weight in a distant band can pull a mark far out, and the centre too.", "The shares of the highest filled and the lowest empty state are means over any states that are degenerate with them. Those within 0.3 eV can differ, since a flatter band nearby can outweigh that state.", "The rest of the states lies in shells that aren't named, such as most elements' outer s, or in no orbital, as between the atoms. Most metals' empty p shells aren't projected on, so their neighbours' counts and shares take in part of that weight.", "These states are calculated without spin–orbit coupling, which would split At 6p.", "The remaining notes are on the crystal's structure and ground state.", "Nearly all the compounds of At from which the hull is built are copies of like elements' compounds, so a missing competing phase is likelier than usual.", "Spin–orbit coupling, left out unless a result names it, is strong in At. In our r²SCAN tests it raised four astatides' formation energies by 0.2 eV per At atom, lowered KAtF₄'s by as much, and narrowed the astatides' gaps by up to 0.9 eV.", "The gap in r²SCAN is typically 20 to 30% too narrow, by our tests."], "values": {"filled_shells": {"K 3p": {"electrons_per_atom": 6.0, "centre_eV": -10.94, "lower_mark_eV": -11.0, "upper_mark_eV": -10.9}, "S 3p": {"electrons_per_atom": 1.2, "centre_eV": -6.3, "lower_mark_eV": -7.9, "upper_mark_eV": -3.7}, "At 6p": {"electrons_per_atom": 3.2, "centre_eV": -2.73, "lower_mark_eV": -8.6, "upper_mark_eV": -0.1}, "O 2p": {"electrons_per_atom": 4.8, "centre_eV": -3.17, "lower_mark_eV": -7.1, "upper_mark_eV": -0.9}}, "shares_within_0.3_eV_of_the_valence_band_top_percent": {"At 6p": 58, "O 2p": 40, "the rest": 2}, "shares_within_0.3_eV_of_the_conduction_band_bottom_percent": {"At 6p": 61, "O 2p": 26, "S 3p": 2, "the rest": 11}, "shares_of_the_highest_filled_state_percent": {"At 6p": 53, "O 2p": 45, "S 3p": 1, "the rest": 2}, "shares_of_the_lowest_empty_state_percent": {"At 6p": 61, "O 2p": 27, "S 3p": 2, "the rest": 10}}, "structure": {"cell": {"a": 10.558, "b": 5.284, "c": 8.453, "beta": 122.3}, "sites": [["K", "2a", 0, 0, 0], ["S", "4i", 0.4028, 0, 0.2159], ["At", "2c", 0, 0, 0.5], ["O", "4i", 0.2933, 0, 0.2682], ["O", "4i", 0.3502, 0, 0.0195], ["O", "8j", 0.0088, 0.2722, 0.3063]], "relaxed_in": "r²SCAN", "starting_structure": "a guess, made by putting other elements into another crystal's structure, with its cell estimated from like compounds, by learned potentials and a fit to DFT's volumes"}, "ground_state": {"method": "r²SCAN", "program": "our DFT code", "energy_above_hull_meV_per_atom": 0, "magnetic_order": "none"}, "notes_on_the_results": {"notes": ["The highest energy at which K 3p holds most of the states is −10.89 eV, and the next band begins 0.55 eV above that."]}, "run_times": {"this_property": ["Our DFT code, r²SCAN single point with density of states (12 atoms, 6×6×6 k-mesh, 12×12×12 k-mesh for the density of states): 46 s on 16 vCPUs (Intel Xeon)."]}}